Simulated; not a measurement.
{"material": "Fm-3m Pt(111) on F-43m InP(111)B", "family": "metals on semiconductors and insulators", "design": {"substrate": "InP", "film": "Pt", "fit": 1}, "method": "One abrupt interface between two stoichiometric slabs in vacuum, at 0 K, with the film strained to the substrate. Indices are on the axes of each space group's standard setting. Each crystal was relaxed beforehand in r²SCAN+rVV10 in VASP. The learned potential PET-MAD ranked its faces and endings, and with D3 chose the arrangement, and but for magnetic metals and some other magnets set the film's thinning and inner displacements and each slab's far face, which DFT holds as they are. r²SCAN+rVV10 in our DFT code (PAW, 480 eV, dipole correction) relaxed up to 6 Å on each side of the interface, and the same atoms of each slab alone, for up to three pairs of endings. The values are those of the pair with the highest work of separation less the cost of its two cuts, which is the potential's less what the bare slabs gain in DFT. Band edges are those of the unstrained bulk crystals in HSE06, plus any spin–orbit shift from r²SCAN in VASP, lined up by the atoms' potentials in each slab's middle, and followed to the interface along any field there.", "check_against_measurements": {"summary": "The barriers were compared with published measurements on 249 pairs, whatever face was measured and with a pair's two barriers related by its measured gap, and were 0.45 eV off for electrons and 0.53 for holes (root mean square), with the largest misses on wide gaps. Their differences between two substrates under one metal beat predicting none, though for electrons only narrowly without the gaps of over 5 eV, but those between two metals on one substrate didn't: they were 0.44 eV off against 0.38, though 70% of those measured at 0.2 eV or more had the right sign. The works were compared with those of 62 pairs, mostly from liquid drops on ceramics or glass and then raised by 28% (the median by which the solid metals' calculated surface energies exceed their liquids' measured surface tensions), and were 0.76 J/m² too high on average, most of all on nitrides, SiC and diamond, and their differences were worse than predicting none (1.04 against 0.54 J/m²). The dipole is unchecked. Where two metals' barriers were calculated to differ by 0.65 eV or more, the measured difference was typically a third of that, so a ranking of metals is the calculation's, and may not hold in real contacts. The 25 electron barriers that were calculated at 0.6 eV or less, with 1.5 eV or more for holes, were 0.5 eV too low on average. About a fifth of the library was added after this comparison: most of its magnets, ordered alloys and semimetals, every crystal of over 24 atoms, and those with Pr, Nd or a noble gas. Eleven electron barriers with those metals, seven of them Cr's, were then 0.77 eV off, or 0.43 without Cr on BN, which was 2.2 eV too low. Three more were stopped unfinished.", "properties": {"electron barrier": {"bar": "missed, with an error in a change of substrate of 0.63 eV, against a bar of 0.40 and 1.31 for predicting no change", "least_change_taken_as_resolved": "0.65 eV"}, "hole barrier": {"bar": "missed, with an error in a change of substrate of 0.80 eV, against a bar of 0.40 and 1.71 for predicting no change", "least_change_taken_as_resolved": "0.8 eV"}}, "failed": {"a barrier's change between two metals on one substrate": "an error of 0.44 eV, against a bar of 0.40 and 0.38 for predicting no change", "work of separation": "an error in a change of 1.04 J/m², against a bar of 0.45 and 0.54 for predicting no change"}}, "known_limit": "Against measurements of liquid metals on crystals with a gap, this method's works of separation did worse than predicting no change. They are those of ideal, clean faces, and can be many times the measured ones, above all on diamond, SiC and nitrides. Our DFT code often warns that a k-mesh, which is shifted off Γ, lacks the crystal's symmetry. For 107 bulk crystals with that warning, the HSE06 gaps were within 0.1 eV of VASP's. Its effect on the slabs is untested.", "warnings": ["Nothing tests how far the two crystals would react in time, or whether this interface could be grown. Other faces, endings or oxygen contents can give very different values."], "caution": "Some of these results are doubtful; see the notes after them.", "substrate": {"formula": "InP", "space_group": "F-43m", "lattice_lengths_A": [5.886, 5.886, 5.886], "face": "(111)B", "cells_in_the_ending": 4, "outer_planes_before_relaxing": "P₃, In₄ at 0.8 Å", "on_the_relaxed_bare_face": "each element's outermost atom lies at a depth of 0.0 Å for P and 1.1 Å for In", "hse06_gap_eV": 1.38, "r2scan_rvv10_gap_without_spin_orbit_coupling_eV": 1.06, "spin_orbit_coupling_included": true, "bare_ionisation_energy_eV": 6.36, "bare_electron_affinity_eV": 4.98}, "film": {"formula": "Pt", "space_group": "Fm-3m", "lattice_lengths_A": [3.935, 3.935, 3.935], "face": "(111)", "cells_in_the_ending": 1, "outer_planes_before_relaxing": "Pt, Pt at 2.3 Å", "note": "The lattice lengths are the unstrained crystal's, and the bare levels the strained film's.", "bare_work_function_eV": 5.85}, "fit": "9 cells of Pt(111) on 4 of InP(111)B, with [01-1] along [10-1], in 60.0 Å² and 110 atoms; the film is strained by −0.3% and −0.3% in the plane and +0.6% along its normal", "values": {"electron_barrier_eV": 0.11, "hole_barrier_eV": 1.27, "work_of_separation_J_per_m2": 2.87, "shortest_distance_across_A": 2.3, "interface_dipole_eV": 0.76}, "standard_errors": {"electron_barrier_eV": 0.2, "hole_barrier_eV": 0.2, "interface_dipole_eV": 0.2}, "definitions": {"electron_barrier_eV": "The substrate's conduction edge less the Fermi level.", "hole_barrier_eV": "The Fermi level less the substrate's valence edge.", "work_of_separation_J_per_m2": "The energy to part the interface into two relaxed slabs, with the film still strained.", "shortest_distance_across_A": "The shortest distance between an atom of the substrate and one of the film.", "interface_dipole_eV": "How far joining raises the film's levels against the substrate's, from where a common vacuum level puts them.", "standard_errors": "Rough allowances for tied endings, a field in a slab, charge in r²SCAN's bands or a semimetal's gap on the k-mesh. They aren't statistical, and leave out the method's own error."}, "search": ["the learned potential PET-MAD, with D3's dispersion, relaxed 32 placings of 2 pairs of endings, and has a work of separation of 2.97 J/m² for this one", "InP(111)B is made neutral by a partly filled outer plane, and ends, before relaxing and in 4 cells of its face, in P₃, In₄ at 0.8 Å"], "other_endings": ["in the same DFT with InP ending in In, P₄ at 2.5 Å, which ranks 0.69 J/m² behind: electron barrier 0.76 eV, hole barrier 0.62 eV, dipole +1.38 eV and work of separation 2.05 J/m², with a bare ionisation energy of 5.09 eV for InP and Pt–P nearest across (its joined cell's furthest atom, of In, moved 1.78 Å; less sure, for states deep in a bare slab's gap, a rearranged joined cell and a rearranged bare slab)"], "bonding": "shortest distance across 2.30 Å (Pt–P, the film's atom first); contacts within 1.17 times their covalent radii and 0.7 Å of both atoms' shortest: Pt–P 15.0 per nm² at 2.30–2.39 Å, Pt–In 13.3 per nm² at 2.62–2.83 Å", "structure": {"cell_A": [[8.324, 0.0, 0.0], [-4.162, 7.209, 0.0], [0.0, 0.0, 50.4]], "symbols": "P In In In In P P P P In In In In P P P P In In In In P P P P In In In In P P P P In In In In P P P P In In In In P P P P In In In In P P P Pt Pt Pt Pt Pt Pt Pt Pt Pt Pt Pt Pt Pt Pt Pt Pt Pt Pt Pt Pt Pt Pt Pt Pt Pt Pt Pt Pt Pt Pt Pt Pt Pt Pt Pt Pt Pt Pt Pt Pt Pt Pt Pt Pt Pt Pt Pt Pt Pt Pt Pt Pt Pt Pt", "substrate_atoms": 56, "positions_from_the_learned_potential_A": [[-2.08, 6.01, 7.17], [-3.95, 7.1, 8.74], [-2.08, 3.84, 8.74], [-0.2, 7.09, 8.74], [2.09, 3.61, 9.63], [-0.01, 4.82, 9.92], [2.09, 1.19, 9.92], [4.19, 4.82, 9.92], [6.25, 1.2, 9.33], [2.08, 1.2, 12.44], [0.0, 4.81, 12.44], [6.24, 1.2, 12.11], [4.16, 4.81, 12.44], [2.08, 6.01, 13.2], [4.16, 2.4, 13.2], [-2.08, 6.01, 13.2], [0.0, 2.4, 13.2], [4.16, 2.4, 15.75], [2.08, 6.01, 15.75], [-0.0, 2.4, 15.75], [-2.08, 6.01, 15.75], [0.0, 0.0, 16.6], [-2.08, 3.6, 16.6], [4.16, 0.0, 16.6], [2.08, 3.6, 16.6], [-2.08, 3.6, 19.15], [-0.0, 0.0, 19.15], [2.08, 3.6, 19.15], [4.16, 0.0, 19.15], [2.08, 1.2, 20.0], [-0.0, 4.81, 20.0], [6.24, 1.2, 20.0], [4.16, 4.81, 20.0], [0.0, 4.81, 22.55], [2.08, 1.2, 22.55], [4.16, 4.81, 22.55], [6.24, 1.2, 22.55], [4.16, 2.4, 23.4], [2.08, 6.01, 23.4], [-0.0, 2.4, 23.4], [-2.08, 6.01, 23.4], [2.11, 6.02, 25.92], [4.11, 2.43, 25.97], [-2.04, 5.98, 25.9], [-0.0, 2.37, 25.92], [6.24, 3.58, 26.77], [-4.11, 7.17, 26.77], [2.0, 3.65, 26.82], [4.18, 0.01, 26.77], [-3.76, 6.97, 29.31], [-1.96, 3.7, 29.29], [-0.04, 7.04, 29.29], [1.37, 4.01, 29.28], [2.29, 1.58, 30.11], [3.94, 4.43, 30.11], [6.48, 1.06, 30.2], [-0.36, 1.81, 43.23], [-0.35, 3.41, 40.93], [7.97, 0.21, 38.67], [-0.36, 1.81, 36.41], [-0.36, 3.45, 34.03], [6.58, 2.68, 31.81], [1.03, 4.21, 43.23], [1.03, 5.81, 40.93], [1.03, 2.61, 38.67], [1.01, 4.22, 36.39], [0.99, 5.79, 34.03], [-0.4, 5.02, 30.94], [2.42, 6.62, 43.23], [6.58, 1.01, 40.93], [2.42, 5.01, 38.67], [2.41, 6.61, 36.41], [6.56, 1.02, 34.14], [5.12, 0.16, 31.81], [2.42, 1.81, 43.23], [2.42, 3.41, 40.93], [2.42, 0.21, 38.67], [2.41, 1.81, 36.41], [2.4, 3.42, 34.12], [0.98, 2.64, 31.74], [3.8, 4.21, 43.23], [3.81, 5.81, 40.93], [3.81, 2.61, 38.67], [3.8, 4.21, 36.41], [3.78, 5.82, 34.13], [2.36, 5.03, 31.74], [-3.13, 6.62, 43.23], [1.03, 1.01, 40.93], [5.19, 5.01, 38.67], [-3.13, 6.61, 36.42], [1.01, 1.02, 34.13], [7.95, 0.21, 31.82], [5.19, 1.81, 43.23], [5.19, 3.41, 40.93], [5.19, 0.21, 38.67], [5.18, 1.81, 36.41], [5.17, 3.41, 34.12], [3.81, 2.6, 31.64], [-1.75, 4.21, 43.23], [-1.74, 5.81, 40.93], [6.58, 2.61, 38.67], [-1.74, 4.21, 36.41], [-1.73, 5.8, 34.12], [5.26, 5.05, 31.87], [-0.36, 6.62, 43.23], [3.81, 1.01, 40.93], [-0.36, 5.01, 38.67], [-0.35, 6.61, 36.41], [3.79, 1.02, 34.12], [2.41, 0.12, 31.87]], "relaxed_positions_A": [[-2.08, 6.01, 7.17], [-3.95, 7.1, 8.74], [-2.08, 3.84, 8.74], [-0.2, 7.09, 8.74], [2.09, 3.61, 9.63], [-0.01, 4.82, 9.92], [2.09, 1.19, 9.92], [4.19, 4.82, 9.92], [6.25, 1.2, 9.33], [2.08, 1.2, 12.44], [0.0, 4.81, 12.44], [6.24, 1.2, 12.11], [4.16, 4.81, 12.44], [2.08, 6.01, 13.2], [4.16, 2.4, 13.2], [-2.08, 6.01, 13.2], [0.0, 2.4, 13.2], [4.16, 2.4, 15.75], [2.08, 6.01, 15.75], [0.0, 2.4, 15.75], [-2.08, 6.01, 15.75], [0.0, 0.0, 16.6], [-2.08, 3.6, 16.6], [4.16, 0.0, 16.6], [2.08, 3.6, 16.6], [-2.08, 3.6, 19.15], [0.0, 0.0, 19.15], [2.08, 3.6, 19.15], [4.16, 0.0, 19.15], [2.08, 1.2, 20.0], [0.0, 4.81, 20.0], [6.24, 1.2, 20.0], [4.16, 4.81, 20.0], [0.0, 4.81, 22.55], [2.08, 1.2, 22.55], [4.16, 4.81, 22.55], [6.24, 1.2, 22.55], [4.16, 2.4, 23.4], [2.08, 6.01, 23.4], [0.0, 2.4, 23.4], [-2.08, 6.01, 23.4], [2.08, 6.02, 25.94], [4.09, 2.44, 25.99], [-2.09, 6.01, 25.93], [-0.01, 2.39, 25.94], [6.22, 3.6, 26.77], [-4.15, 7.2, 26.8], [2.0, 3.65, 26.85], [4.16, 0.02, 26.77], [-3.71, 6.94, 29.33], [-1.98, 3.71, 29.29], [-0.05, 7.05, 29.3], [1.36, 4.02, 29.32], [2.33, 1.59, 30.15], [3.95, 4.39, 30.15], [6.5, 1.05, 30.21], [-0.37, 1.81, 43.23], [-0.36, 3.41, 40.93], [7.96, 0.21, 38.67], [-0.33, 1.8, 36.4], [-0.35, 3.44, 34.04], [6.58, 2.68, 31.83], [1.02, 4.21, 43.23], [1.02, 5.81, 40.93], [1.02, 2.61, 38.67], [1.05, 4.2, 36.38], [1.01, 5.78, 34.04], [-0.43, 5.05, 30.94], [2.41, 6.62, 43.23], [6.57, 1.01, 40.93], [2.41, 5.01, 38.67], [2.44, 6.59, 36.4], [6.57, 1.01, 34.15], [5.13, 0.16, 31.83], [2.41, 1.81, 43.23], [2.41, 3.41, 40.93], [2.41, 0.21, 38.67], [2.44, 1.8, 36.43], [2.42, 3.41, 34.14], [0.97, 2.64, 31.77], [3.8, 4.21, 43.23], [3.8, 5.81, 40.93], [3.8, 2.61, 38.67], [3.82, 4.2, 36.43], [3.8, 5.81, 34.16], [2.35, 5.04, 31.77], [-3.14, 6.62, 43.23], [1.02, 1.01, 40.93], [5.19, 5.01, 38.67], [-3.11, 6.6, 36.42], [1.03, 1.01, 34.16], [7.96, 0.21, 31.83], [5.18, 1.81, 43.23], [5.19, 3.41, 40.93], [5.19, 0.21, 38.67], [5.22, 1.79, 36.43], [5.19, 3.39, 34.17], [3.81, 2.6, 31.73], [-1.75, 4.21, 43.23], [-1.75, 5.81, 40.93], [6.57, 2.61, 38.67], [-1.71, 4.19, 36.4], [-1.71, 5.79, 34.15], [5.25, 5.05, 31.93], [-0.37, 6.62, 43.23], [3.8, 1.01, 40.93], [-0.36, 5.01, 38.67], [-0.32, 6.59, 36.4], [3.81, 1.01, 34.17], [2.41, 0.12, 31.93]], "largest_force_eV_per_A": 0.023}, "notes_on_the_results": {"warnings": ["Alone, the slab of InP has states deep in its gap, as a face that isn't fully reconstructed does. Its bare levels, the dipole and the work may therefore be far from a real surface's, and so may the line-up where the crystals hardly bond.", "The Fermi level has reached r²SCAN's own conduction band, whose carriers hold it back, so the barriers are less sure. The edges are read just behind the relaxed atoms."]}, "run_times": ["structure search with the learned potential PET-MAD and D3 (110 atoms): 361 s on 16 vCPUs (AMD EPYC).", "r²SCAN+rVV10 potentials and edges of a bulk crystal in our DFT code (2 atoms): 13 s on 16 vCPUs (Intel Xeon).", "HSE06 band edges of a bulk crystal in our DFT code (2 atoms): 19 s on 16 vCPUs (Intel Xeon).", "r²SCAN+rVV10 relaxation of a slab in our DFT code, 5 runs (54 to 110 atoms): 39 to 353 s each on 16 vCPUs (AMD EPYC, Intel Xeon).", "r²SCAN+rVV10 single point of a slab in our DFT code, 2 runs (110 atoms): 381 to 458 s each on 60 vCPUs (AMD EPYC, Intel Xeon).", "r²SCAN+rVV10 single point of a slab in our DFT code, 3 runs (54 to 56 atoms): 93 to 167 s each on 16 vCPUs (AMD EPYC, Intel Xeon)."]}